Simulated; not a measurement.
{"property": "how strain changes a point defect's energies", "host": "zinc-blende GaAs", "formula": "GaAs", "defect": "N on a site of As", "symbol": "N_As", "method": "Plane-wave PAW DFT, in a supercell of 256 sites with one k-point away from Γ, Gaussian smearing of 0.01 eV and no symmetry, at 0 K and without vibrations, dispersion or spin–orbit coupling. Each charge starts from its own lowest site, structure and spin, which a search of many sites, rebonded shapes and random moves had found in r²SCAN and HSE06, without strain and with an older build. HSE06 relaxed the atoms to 0.005 eV/Å without strain, and to 0.01 at each strain of the series. DD-r²SCAN and r²SCAN each moved the atoms again, without strain. Each method has its own lattice and elastic constants, and its cutoff's middle is 510 eV in HSE06, 570 eV in DD-r²SCAN and 570 eV in r²SCAN. DD-r²SCAN is a dielectric-dependent global hybrid on r²SCAN, whose 8.6% of exact exchange is the inverse of r²SCAN's optical permittivity. G₀W₀ gives only the slope of the host's gap, on r²SCAN's orbitals and lattice and among 6×6×6 k-points, and warned that its gap or screening isn't converged. Each relaxed cell was searched for lower electronic states. A strained one starts from the unstrained structure and magnetic order, so another form may come lower under strain. Dipoles come from the stress less the perfect supercell's, averaged over the defect's own symmetry.", "known_error": "Against measurements, and as a share of their mean size, HSE06 missed the volumes of 12 dopants in Si, Ge, GaAs and diamond by 20% on average, the pressure shifts of 16 levels in Si, Ge, GaAs and InP by 19%, and the traceless dipoles of 6 defects in Si and diamond by 26%, with every clear sign right. Most of those levels' shifts are largely the band's own. No other host was checked, and so no oxide or nitride.", "definitions": "Strain and stress are positive in tension. The conventional cell's a lies along x and its b in the plane of x and y, and tensors are listed as xx, yy, zz, yz, xz and xy. The elastic dipole is minus the formation energy's slope in the strain, with the atoms' chemical potentials fixed. The relaxation volume is that energy's slope in the pressure, where 1 Å³ is 6.24 meV/GPa. It's the crystal's change of volume at a fixed number of sites. An atom's listed neighbours are only its nearest, and may leave out bonds that are over about a tenth longer. Under biaxial strain the crystal is a film on the named plane with a free face, and under uniaxial stress a bar along the named direction with free sides, both by linear elasticity.", "notes": [], "host_crystal": {"space_group": "F-43m", "a_b_c_Å": {"HSE06": [5.683, 5.683, 5.683], "DD-r²SCAN": [5.658, 5.658, 5.658], "r²SCAN": [5.668, 5.668, 5.668]}, "volume_per_atom_Å3": {"HSE06": 22.95, "DD-r²SCAN": 22.64, "r²SCAN": 22.76}, "bulk_modulus_GPa": {"HSE06": 72, "DD-r²SCAN": 75, "r²SCAN": 72}, "elastic_constants_in_HSE06_GPa": {"C11": 117, "C12": 50, "C44": 60}, "band_gap_eV": {"HSE06": 1.29, "DD-r²SCAN": 1.4, "r²SCAN": 0.96}, "gap_under_pressure_meV_per_GPa": {"HSE06": 118.0, "DD-r²SCAN": 113.3, "r²SCAN": 110.7, "G₀W₀": 123.9}}, "states": [{"charge": 0, "net_spin_μB": 0, "structure_in_HSE06": {"point_group_within_0.04_Å": "-43m", "in_words": "One N has 4 Ga at 2.07 Å, and lies on a site of As, which in the perfect crystal has 4 neighbours at a mean 2.46 Å. The host's other largest moves are Ga by 0.39 Å, Ga by 0.39 Å, Ga by 0.39 Å and Ga by 0.39 Å.", "nearest_atoms_Å": ["N 0.00 0.00 0.00", "Ga -1.19 1.19 -1.19", "Ga -1.19 -1.20 1.20", "Ga 1.20 1.19 1.20", "Ga 1.20 -1.20 -1.19"]}, "Bader_charges_and_volumes_in_HSE06": "N -1.55 e and 16.8 Å³; the perfect host's As -0.81 e and 29.4 Å³; the perfect host's Ga +0.81 e and 16.5 Å³", "elastic_dipole_eV": {"HSE06": [-13.7, -13.7, -13.7, 0.0, 0.0, 0.0], "DD-r²SCAN": [-13.7, -13.7, -13.7, 0.0, 0.0, 0.0], "r²SCAN": [-13.2, -13.2, -13.2, 0.0, 0.0, 0.0]}, "relaxation_volume_Å3": {"HSE06": -30.4, "DD-r²SCAN": -29.3, "r²SCAN": -29.3}, "slopes_of_the_formation_energy": {"meV_per_%_of_biaxial_strain": {"(0 0 1)": {"HSE06": 157, "DD-r²SCAN": 157, "r²SCAN": 151}}, "meV_per_%_of_strain_under_uniaxial_stress": {"[1 1 0]": {"HSE06": 77, "DD-r²SCAN": 77, "r²SCAN": 74}}}}], "agreement_of_the_methods": "Each of the defect's volumes and slopes has 3 methods. Of the 3 that aren't close to zero, they agree on every sign, and their range is a median 4% of the largest size.", "series_in_HSE06": {"hydrostatic_pressure": {"volume_change_%": [-1.5, 0.0, 1.5], "pressure_GPa": [1.12, 0.0, -1.04], "band_gap_eV": [1.413, 1.285, 1.158], "charge_0": {"change_in_formation_energy_meV": [-210, 0, 201], "mean_distance_from_N_to_its_4_nearest_Ga_Å": [2.058, 2.069, 2.08]}}, "biaxial_strain_on_(0 0 1)": {"strain_%": [-2.0, -1.0, 0.0, 1.0, 2.0], "stress_GPa": [-2.67, -1.29, 0.0, 1.2, 2.32], "volume_change_per_unit_strain": 1.15, "band_gap_eV": [1.393, 1.343, 1.285, 1.115, 0.947], "charge_0": {"change_in_formation_energy_meV": [-331, -161, 0, 154, 299], "mean_distance_from_N_to_its_4_nearest_Ga_Å": [2.052, 2.06, 2.069, 2.077, 2.085]}}, "uniaxial_stress_along_[1 1 0]": {"strain_%": [-1.0, 0.0, 1.0], "stress_GPa": [-1.25, 0.0, 1.19], "volume_change_per_unit_strain": 0.56, "band_gap_eV": [1.271, 1.285, 1.201], "charge_0": {"change_in_formation_energy_meV": [-79, 0, 75], "mean_distance_from_N_to_its_4_nearest_Ga_Å": [2.065, 2.069, 2.073]}}}, "run_times": ["HSE06 relaxation and search for lower states of the perfect supercell, in the DFT code (256 atoms): 126 s on one H200.", "HSE06 relaxation and search for lower states, in the DFT code (256 atoms): 131 s on one H200.", "HSE06 relaxations and searches for lower states under strain of the perfect supercell, in the DFT code (256 atoms): 252 s on one H100.", "HSE06 relaxations and searches for lower states under strain of the perfect supercell, in the DFT code, 2 runs (256 atoms): 242 to 459 s each on one H200.", "HSE06 relaxations and searches for lower states under strain, in the DFT code (256 atoms): 978 s on one H200.", "DD-r²SCAN relaxation and search for lower states of the perfect supercell, in the DFT code (256 atoms): 180 s on one H100.", "DD-r²SCAN relaxation and search for lower states, in the DFT code (256 atoms): 168 s on one H200.", "r²SCAN relaxation and search for lower states of the perfect supercell, in the DFT code (256 atoms): 332 s on 32 vCPUs (AMD EPYC).", "r²SCAN relaxation and search for lower states, in the DFT code (256 atoms): 484 s on 32 vCPUs (AMD EPYC)."]}